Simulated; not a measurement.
{"formula": "Ba3MgPt2O9", "space_group": "P6_3/mmc", "property": "orbital make-up of the electronic states", "method": {"name": "r²SCAN, with Löwdin's projections of the states", "program": "our DFT code", "known_error": "In our tests on 61 crystals, our DFT code and VASP agreed within 0.05 eV on a centre and 1 point on a share nine times in ten, but another choice of orbitals often changes a share by 10 to 60% of itself, and typically moves a centre by 0.1 eV, or by 0.3 for an early metal's d and 0.7 for a metal's p."}, "notes": ["Our DFT code projects the states on free atoms' orbitals, made orthogonal by Löwdin's method, and our own script averages over energy, so counts and shares are approximate.", "A shell's centre is the mean energy of the middle 80% of its filled states, over all its element's atoms, and its marks are the means around their 10% and 90% points. Its count includes its share of the bonds, so a formally empty shell has one too.", "What a shell has below the lowest energy that is counted, as in the 2s bands of N, O and F, is left out, so its count can be short.", "Energies are from the Fermi level, and states are counted down to −12 eV, or −17 for Ba 5p. A shell may have gaps between its marks, so its centre is a mean and needn't be a level. Weight in a distant band can pull a mark far out, and the centre too.", "Densities of states are of both spins, and are converged to about 5%, except beside narrow peaks and in dips. Those at the Fermi level are averaged over about 0.1 eV, so beside a steep edge they take in its tail.", "The rest of the states lies in shells that aren't named, such as most elements' outer s, or in no orbital, as between the atoms. Most metals' empty p shells aren't projected on, so their neighbours' counts and shares take in part of that weight.", "The empty d shell of Ba is projected on for the shares, and not for the counts.", "The d shell of Ba is wide enough to take in part of the neighbours' states, so its weight at the Fermi level can be too high.", "These states are calculated without spin–orbit coupling, which would split Ba 5p and Pt 5d.", "The remaining notes are on the crystal's structure and ground state.", "Without a U, r²SCAN can turn an insulating oxide or halide with moments into a metal.", "r²SCAN can give a metal moments that are too large, or that the real one lacks, and can choose the wrong order."], "caution": "The crystal's structure or ground state is in some doubt; see the notes after the results.", "structure": {"cell": {"a": 5.774, "c": 14.391}, "sites": [["Ba", "2b", 0, 0, 0.25], ["Ba", "4f", "1/3", "2/3", 0.085], ["Mg", "2a", 0, 0, 0], ["Pt", "4f", "1/3", "2/3", 0.6549], ["O", "6h", 0.516, 0.032, 0.25], ["O", "12k", 0.1699, 0.3398, 0.5809]], "relaxed_in": "r²SCAN", "starting_structure": "a guess, made by putting other elements into another crystal's structure, and relaxing or resizing it with learned potentials"}, "values": {"filled_shells": {"Ba 5p": {"electrons_per_atom": 5.9, "centre_eV": -11.24, "lower_mark_eV": -11.5, "upper_mark_eV": -10.2}, "Pt 5d": {"electrons_per_atom": 7.4, "centre_eV": -4.7, "lower_mark_eV": -6.8, "upper_mark_eV": -0.5}, "O 2p": {"electrons_per_atom": 5.1, "centre_eV": -2.93, "lower_mark_eV": -6.3, "upper_mark_eV": -0.8}}, "states_at_the_fermi_level_per_eV_per_atom": 0.4, "mean_states_per_eV_per_atom_in_ranges_from_the_fermi_level": {"−1.5 to 0 eV": 0.63, "−0.3 to 0 eV": 0.48, "0 to 0.3 eV": 0.39, "0 to 1.5 eV": 0.089}, "shares_at_the_fermi_level_percent": {"O 2p": 62, "Pt 5d": 32, "Ba 5d": 3, "the rest": 3}, "states_at_the_fermi_level_per_eV_per_atom_of_its_element": {"Ba 5d": 0.064, "Pt 5d": 0.98, "O 2p": 0.42}}, "ground_state": {"method": "r²SCAN", "program": "our DFT code", "energy_above_hull_meV_per_atom": 0, "magnetic_order": "ferromagnetic"}, "notes_on_the_results": {"notes": ["Within 1.5 eV of the Fermi level the density of states, per eV and atom and averaged over about 0.1 eV, is highest (0.86) at −1.45 eV. Within 1.5 eV of the Fermi level it is lowest (0.000) at +1.35 eV.", "The remaining notes are on the crystal's structure and ground state.", "The Pt ions lie on a symmetry axis and, by a rough count from the net moment, may have their d level partly filled. Uniform strains that split it led to no clearly lower state, but no run started from a Jahn–Teller distortion that alternates from ion to ion. So r²SCAN could have missed a gap that needs such a distortion, or an order of the orbitals or charges.", "The ground state's Fermi level lies about 0.4 eV below a gap of about 1.9 eV, with 4 holes between them for every 30 atoms.", "The moments vanish in a run with spin–orbit coupling, so the magnetic order that is given may exist only without it."]}, "run_times": {"this_property": ["Our DFT code, r²SCAN single point with density of states, 2 runs (30 atoms, 147 k-points, 845-point k-mesh for the density of states, spin-polarised): 66 to 86 s each on 16 vCPUs (AMD EPYC).", "Of these, the runs added for the analysis of the shells (methods run: r²SCAN) used 23 vCPU-minutes.", "Of these, the runs added for the analysis of the Fermi level (methods run: r²SCAN) used 18 vCPU-minutes.", "A calculation may also rest on runs that weren't added for it."]}}